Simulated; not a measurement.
{"subject": "Diffusion of W along the (21-31) twin boundary of Ru (hcp)", "series": ["Solutes and the host's own atoms diffusing along the (21-31) twin boundary of Ru (hcp), in which the moving element changes", "Diffusion of W along grain boundaries of Ru (hcp), in which the boundary changes", "Diffusion of W along the (21-31) twin boundary of metals, in which the host changes"], "method": "Plane-wave PAW r²SCAN, at a cutoff of 450 eV, with no spin–orbit coupling, zero-point energy, tunnelling or entropy. The periodic cell has 168 sites and one defect, 8.9 Å from its images. Its size is fixed, as are the atoms at its second boundary, 12.4 Å away. The perfect crystal's cell has 96 sites, and meshes that are about as dense. A learned potential proposed the defect's forms and the hops between them, some of several atoms at once, within about 4.5 Å of the boundary. An optimiser of ours then relaxed on r²SCAN's forces the forms that might be lowest, and the forms and saddles of the lowest routes, aiming at 0.03 eV/Å, on 4 k-points and with a Gaussian smearing of 0.25 eV. Those runs had no spin. It passed by those of the host's hops that the potential, corrected by the case's DFT results, put about 0.3 eV or more under their route's top. Hops in which atoms pass from site to site in a ring round the cell were left out. Each relaxed hop was traced from end to end, in steps that move no atom by more than about 1 Å, so a short one may have no points but its ends and its top. No frequencies were calculated. Each energy is a single point on 25 k-points, with a search for lower electronic states, extrapolated from a smearing of 0.15 eV. There the program solves a few k-points and interpolates to the rest, and the search's trials take a coarser mesh. The other methods are such single points on r²SCAN's deciding structures, on 25 k-points, scaled to their own volume of Ru: PBEsol (360 eV, lengths × 0.9954) and RPBE (360 eV, lengths × 1.0116). Lengths, charges and moments are r²SCAN's. A route is a chain of hops that carries W on without end, at least partly along the named direction, and its migration barrier is its highest point over that defect's lowest form. A guest and its vacancy or extra atom travel together, within about half the cell's width, so routes on which they part are left out. Each activation energy counts from the lowest state in its own cell, so where the boundary binds the mover it can have a higher one than the crystal and still carry more. An activation energy adds the cost of forming that defect from the lowest state of W in the same cell, with the host's atoms taken from or given to the perfect crystal.", "known_errors": "In random cases without a gap, a second search, twice as hard and on another potential, changed the easiest direction's value by 0.03 eV on average (2% of the mean value), and by over 0.1 eV in 4 of 32, and the other direction's by 0.02 eV on average (1% of the mean value), and by over 0.1 eV in 3 of 32. In tests, mostly of metals' grain boundaries, a new search in a cell of about twice the area changed the easiest direction's value by 0.15 eV on average (8% of the mean value), and by over 0.1 eV in 7 of 12, and the other direction's by 0.13 eV on average (6% of the mean value), and by over 0.1 eV in 3 of 11. One ordered boundary or interface at 0 K isn't a real one, which is more disordered and has many routes.", "lab_check": "This sort missed its lab check, of activation energies in metals. Differences between guests in one metal were off by 0.41 eV, or 148% of their measured size. Differences between metals' self-diffusion were off by 0.50 eV, or 54% of their measured size. Most guests' measurements are of the triple product, which includes segregation, and were compared with the route's top over the guest in the perfect crystal. The median of three of our higher-energy boundaries stood for a polycrystal. Each was taken in its easiest direction, though a real polycrystal needs the harder ones too.", "clean_boundary": {"method": "r²SCAN", "crystal": "hcp", "disorientation_deg": 31.92, "energy_J_m2": 1.965, "excess_volume_A": 0.3, "work_of_separation_J_m2": 5.08, "roomiest_hole_radius_A": 2.09, "roomiest_hole_radius_in_the_bulk_A": 1.89, "repeat_in_coincidence_cells": 1, "found_by": "A search of 1,665 trials on interatomic potentials, ranked by the learned PET-MAD, varied the grains' slide, the boundary's number of atoms and its repeat, at the crystal's composition. r²SCAN relaxed the lowest candidates, and this is the lowest of those that ended soundly, or the simplest that ties with it."}, "in_the_perfect_crystal": [{"defect": "W on a site", "searched": {"PET-MAD": {"starts": 5, "forms": 1}, "r²SCAN": {"forms": 1}}, "forms": [{"form": "A", "W": {"neighbours_A": {"Ru": [2.65, 2.65, 2.65, 2.65, 2.65, 2.65, 2.72, 2.72, 2.72, 2.72, 2.72, 2.72]}, "next_atom_beyond_those_A": 3.78, "Voronoi_volume_A3": 13.7, "from_the_nearest_Ru_site_A": 0.0, "Bader_charge_e": 0.91}, "over_the_lowest_form_eV": {"r²SCAN": 0.0}}], "lowest_form_over_the_lowest_state_of_W_here_eV": {"r²SCAN": 0.0, "PBEsol": 0.0, "RPBE": 0.0}}, {"defect": "W in place of Ru, with one Ru vacancy", "searched": {"PET-MAD": {"starts": 40, "forms": 15, "paths": 51}, "r²SCAN": {"forms": 11, "paths": 4, "further_tops_looked_at": 9}}, "forms": [{"form": "A", "W": {"neighbours_A": {"Ru": [2.65, 2.65, 2.65, 2.65, 2.65, 2.65, 2.72, 2.72, 2.72, 2.72, 2.73, 2.74]}, "next_atom_beyond_those_A": 3.77, "Voronoi_volume_A3": 13.7, "from_the_nearest_Ru_site_A": 0.0, "Bader_charge_e": 0.93}, "emptiest_Ru_site_before_it_was_emptied": {"neighbours_A": {"Ru": [2.64, 2.64, 2.64, 2.64, 2.64, 2.64, 2.7, 2.7, 2.7, 2.7, 2.7, 2.7]}, "next_atom_beyond_those_A": 3.78, "Voronoi_volume_A3": 13.5}, "nearest_atom_to_that_site_now_A": 2.61, "W_to_that_A": 5.41, "over_the_lowest_form_eV": {"r²SCAN": 0.0}}, {"form": "B", "W": {"neighbours_A": {"Ru": [2.63, 2.63, 2.64, 2.64, 2.68, 2.68, 2.68, 2.72, 2.72, 2.77, 2.77]}, "next_atom_beyond_those_A": 3.72, "Voronoi_volume_A3": 14.9, "from_the_nearest_Ru_site_A": 0.08, "Bader_charge_e": 0.89}, "emptiest_Ru_site_before_it_was_emptied": {"neighbours_A": {"Ru": [2.64, 2.64, 2.64, 2.64, 2.64, 2.64, 2.7, 2.7, 2.7, 2.7, 2.7, 2.7]}, "next_atom_beyond_those_A": 3.78, "Voronoi_volume_A3": 13.5}, "nearest_atom_to_that_site_now_A": 2.57, "W_to_that_A": 2.57, "over_the_lowest_form_eV": {"r²SCAN": 0.04}}, {"form": "C", "W": {"neighbours_A": {"Ru": [2.65, 2.65, 2.65, 2.65, 2.65, 2.66, 2.71, 2.72, 2.72, 2.72, 2.72, 2.76]}, "next_atom_beyond_those_A": 3.77, "Voronoi_volume_A3": 13.7, "from_the_nearest_Ru_site_A": 0.0, "Bader_charge_e": 0.91}, "emptiest_Ru_site_before_it_was_emptied": {"neighbours_A": {"Ru": [2.64, 2.64, 2.64, 2.64, 2.64, 2.64, 2.7, 2.7, 2.7, 2.7, 2.7, 2.7]}, "next_atom_beyond_those_A": 3.78, "Voronoi_volume_A3": 13.5}, "nearest_atom_to_that_site_now_A": 2.6, "W_to_that_A": 4.65, "over_the_lowest_form_eV": {"r²SCAN": 0.07}}, {"form": "D", "W": {"neighbours_A": {"Ru": [2.65, 2.65, 2.65, 2.65, 2.66, 2.66, 2.72, 2.72, 2.72, 2.72, 2.73, 2.73]}, "next_atom_beyond_those_A": 3.78, "Voronoi_volume_A3": 13.7, "from_the_nearest_Ru_site_A": 0.0, "Bader_charge_e": 0.91}, "emptiest_Ru_site_before_it_was_emptied": {"neighbours_A": {"Ru": [2.64, 2.64, 2.64, 2.64, 2.64, 2.64, 2.7, 2.7, 2.7, 2.7, 2.7, 2.7]}, "next_atom_beyond_those_A": 3.78, "Voronoi_volume_A3": 13.5}, "nearest_atom_to_that_site_now_A": 2.61, "W_to_that_A": 6.02, "over_the_lowest_form_eV": {"r²SCAN": 0.08}}], "lowest_form_over_the_lowest_state_of_W_here_eV": {"r²SCAN": 2.81, "PBEsol": 3.04, "RPBE": 2.64}, "main_hops": [{"hop": 1, "between_forms": ["B", "B"], "atoms_that_move_A": [["W", 2.49]], "W_at_the_top": {"neighbours_A": {"Ru": [2.45, 2.45, 2.45, 2.46]}, "next_atom_beyond_those_A": 2.98, "Voronoi_volume_A3": 17.3, "Bader_charge_e": 0.87}, "top_over_its_two_ends_eV": {"r²SCAN": [1.81, 1.81]}, "top_over_the_lowest_form_eV": {"r²SCAN": 1.85}}, {"hop": 2, "between_forms": ["C", "B"], "atoms_that_move_A": [["Ru", 2.67]], "Ru_at_the_top": {"neighbours_A": {"Ru": [2.4, 2.44, 2.44, 2.54, 2.79, 2.8, 2.83, 2.84]}, "next_atom_beyond_those_A": 3.45, "Voronoi_volume_A3": 16.7, "Bader_charge_e": 0.08}, "top_over_its_two_ends_eV": {"r²SCAN": [2.29, 2.33]}, "top_over_the_lowest_form_eV": {"r²SCAN": 2.37}}, {"hop": 3, "between_forms": ["D", "A"], "atoms_that_move_A": [["Ru", 2.57]], "Ru_at_the_top": {"neighbours_A": {"Ru": [2.45, 2.45, 2.45, 2.45]}, "next_atom_beyond_those_A": 2.94, "Voronoi_volume_A3": 17.2, "Bader_charge_e": 0.08}, "top_over_its_two_ends_eV": {"r²SCAN": [2.3, 2.38]}, "top_over_the_lowest_form_eV": {"r²SCAN": 2.38}}, {"hop": 4, "between_forms": ["D", "C"], "atoms_that_move_A": [["Ru", 2.69]], "Ru_at_the_top": {"neighbours_A": {"Ru": [2.39, 2.44, 2.44, 2.55, 2.8, 2.81, 2.81, 2.82]}, "next_atom_beyond_those_A": 3.47, "Voronoi_volume_A3": 16.7, "Bader_charge_e": 0.09}, "top_over_its_two_ends_eV": {"r²SCAN": [2.38, 2.38]}, "top_over_the_lowest_form_eV": {"r²SCAN": 2.46}}], "lowest_route_in_any_direction": {"hops_in_a_repeat": 14, "repeat_A": 4.26, "highest_hop": 4, "migration_barrier_eV": {"r²SCAN": 2.46, "PBEsol": 2.52, "RPBE": 2.26}}}, {"defect": "W as an interstitial, or on a site beside an interstitial Ru atom", "not_calculated": "The learned potential put this defect's forms, and any routes that it found, over 1 eV above another's."}], "at_the_boundary": [{"defect": "W on a site", "searched": {"PET-MAD": {"starts": 36, "forms": 20}, "r²SCAN": {"forms": 1}}, "forms": [{"form": "A", "W": {"height_A": 0.58, "neighbours_A": {"Ru": [2.48, 2.54, 2.64, 2.67, 2.68, 2.72, 2.82, 2.88, 2.92, 3.04]}, "next_atom_beyond_those_A": 3.26, "Voronoi_volume_A3": 15.9, "from_the_nearest_Ru_site_A": 0.05, "Bader_charge_e": 0.92}, "over_the_lowest_form_eV": {"r²SCAN": 0.0}}], "lowest_form_over_the_lowest_state_of_W_here_eV": {"r²SCAN": 0.0, "PBEsol": 0.0, "RPBE": 0.0}}, {"defect": "W in place of Ru, with one Ru vacancy", "searched": {"PET-MAD": {"starts": 292, "forms": 288, "paths": 550}, "r²SCAN": {"forms": 47, "paths": 24, "further_tops_looked_at": 20}}, "forms": [{"form": "A", "W": {"height_A": 0.56, "neighbours_A": {"Ru": [2.49, 2.57, 2.63, 2.66, 2.67, 2.76, 2.81, 2.81, 2.88, 2.89]}, "next_atom_beyond_those_A": 3.26, "Voronoi_volume_A3": 15.5, "from_the_nearest_Ru_site_A": 0.09, "Bader_charge_e": 0.91}, "emptiest_Ru_site_before_it_was_emptied": {"height_A": 1.34, "neighbours_A": {"Ru": [2.33, 2.57, 2.59, 2.59, 2.59, 2.6, 2.64, 2.67, 2.72, 2.83]}, "next_atom_beyond_those_A": 3.66, "Voronoi_volume_A3": 13.8}, "nearest_atom_to_that_site_now_A": 2.06, "W_to_that_A": 3.64, "over_the_lowest_form_eV": {"r²SCAN": 0.0}}, {"form": "B", "W": {"height_A": 2.01, "neighbours_A": {"Ru": [2.54, 2.63, 2.68, 2.73, 2.74, 2.75, 2.76, 2.79, 2.87, 2.87, 2.9]}, "next_atom_beyond_those_A": 3.31, "Voronoi_volume_A3": 15.7, "from_the_nearest_Ru_site_A": 0.2, "Bader_charge_e": 0.89}, "emptiest_Ru_site_before_it_was_emptied": {"height_A": 1.34, "neighbours_A": {"Ru": [2.33, 2.57, 2.59, 2.59, 2.59, 2.6, 2.64, 2.67, 2.72, 2.83]}, "next_atom_beyond_those_A": 3.66, "Voronoi_volume_A3": 13.8}, "nearest_atom_to_that_site_now_A": 2.09, "W_to_that_A": 2.49, "over_the_lowest_form_eV": {"r²SCAN": 0.04}}, {"form": "C", "W": {"height_A": 0.61, "neighbours_A": {"Ru": [2.66, 2.66, 2.67, 2.7, 2.7, 2.76, 2.8, 2.82, 2.88, 2.91]}, "next_atom_beyond_those_A": 3.34, "Voronoi_volume_A3": 17.2, "from_the_nearest_Ru_site_A": 0.36, "Bader_charge_e": 0.84}, "emptiest_Ru_site_before_it_was_emptied": {"height_A": 1.34, "neighbours_A": {"Ru": [2.33, 2.57, 2.59, 2.59, 2.59, 2.6, 2.64, 2.67, 2.72, 2.83]}, "next_atom_beyond_those_A": 3.66, "Voronoi_volume_A3": 13.8}, "nearest_atom_to_that_site_now_A": 1.99, "W_to_that_A": 1.99, "over_the_lowest_form_eV": {"r²SCAN": 0.06}}, {"form": "D", "W": {"height_A": 1.49, "neighbours_A": {"Ru": [2.62, 2.65, 2.67, 2.69, 2.69, 2.71, 2.76, 2.77, 2.86, 2.9]}, "next_atom_beyond_those_A": 3.52, "Voronoi_volume_A3": 16.7, "from_the_nearest_Ru_site_A": 0.14, "Bader_charge_e": 0.84}, "emptiest_Ru_site_before_it_was_emptied": {"height_A": 0.57, "neighbours_A": {"Ru": [2.47, 2.59, 2.6, 2.6, 2.64, 2.66, 2.71, 2.72, 2.72, 2.79]}, "next_atom_beyond_those_A": 3.33, "Voronoi_volume_A3": 14.7}, "nearest_atom_to_that_site_now_A": 2.31, "W_to_that_A": 2.67, "over_the_lowest_form_eV": {"r²SCAN": 0.6}}, {"form": "E", "W": {"height_A": 0.57, "neighbours_A": {"Ru": [2.48, 2.51, 2.59, 2.66, 2.73, 2.78, 2.84, 2.91, 2.97]}, "next_atom_beyond_those_A": 3.28, "Voronoi_volume_A3": 16.3, "from_the_nearest_Ru_site_A": 0.22, "Bader_charge_e": 0.89}, "emptiest_Ru_site_before_it_was_emptied": {"height_A": 1.69, "neighbours_A": {"Ru": [2.47, 2.57, 2.58, 2.6, 2.6, 2.6, 2.61, 2.65, 2.67, 2.7, 2.91]}, "next_atom_beyond_those_A": 3.65, "Voronoi_volume_A3": 13.3}, "nearest_atom_to_that_site_now_A": 2.24, "W_to_that_A": 2.71, "over_the_lowest_form_eV": {"r²SCAN": 0.62}}, {"form": "F", "W": {"height_A": 0.54, "neighbours_A": {"Ru": [2.53, 2.62, 2.65, 2.68, 2.7, 2.8, 2.84, 2.92, 3.01, 3.19, 3.33]}, "next_atom_beyond_those_A": 3.71, "Voronoi_volume_A3": 17.6, "from_the_nearest_Ru_site_A": 0.24, "Bader_charge_e": 0.84}, "emptiest_Ru_site_before_it_was_emptied": {"height_A": 0.22, "neighbours_A": {"Ru": [2.56, 2.6, 2.61, 2.73, 2.76, 2.77, 2.79, 2.79, 2.83, 2.87, 2.87, 2.91]}, "next_atom_beyond_those_A": 3.67, "Voronoi_volume_A3": 14.9}, "nearest_atom_to_that_site_now_A": 2.34, "W_to_that_A": 2.34, "over_the_lowest_form_eV": {"r²SCAN": 1.06}}, {"form": "G", "W": {"height_A": 0.53, "neighbours_A": {"Ru": [2.43, 2.58, 2.63, 2.63, 2.64, 2.71, 2.76, 2.81, 2.84]}, "next_atom_beyond_those_A": 3.25, "Voronoi_volume_A3": 16.9, "from_the_nearest_Ru_site_A": 0.08, "Bader_charge_e": 0.9}, "emptiest_Ru_site_before_it_was_emptied": {"height_A": 1.59, "neighbours_A": {"Ru": [2.63, 2.65, 2.65, 2.65, 2.68, 2.7, 2.71, 2.72, 2.77, 2.81, 2.87]}, "next_atom_beyond_those_A": 3.67, "Voronoi_volume_A3": 15.1}, "nearest_atom_to_that_site_now_A": 2.61, "W_to_that_A": 2.69, "over_the_lowest_form_eV": {"r²SCAN": 1.29}}], "lowest_form_over_the_lowest_state_of_W_here_eV": {"r²SCAN": 1.34, "PBEsol": 1.45, "RPBE": 1.24}, "main_hops": [{"hop": 1, "between_forms": ["one that isn't listed", "one that isn't listed"], "atoms_that_move_A": [["Ru", 2.38]], "Ru_at_the_top": {"height_A": 0.18, "neighbours_A": {"Ru": [2.43, 2.69, 2.75, 2.94, 3.05, 3.07, 3.09, 3.12, 3.17], "W": [2.52]}, "next_atom_beyond_those_A": 3.52, "Voronoi_volume_A3": 18.7, "Bader_charge_e": -0.06}, "top_over_the_lowest_form_eV": {"r²SCAN": 1.86}}, {"hop": 2, "between_forms": ["G", "D"], "atoms_that_move_A": [["W", 2.63]], "W_at_the_top": {"height_A": 0.03, "neighbours_A": {"Ru": [2.47, 2.53, 2.57, 2.7, 2.74, 2.95, 3.02, 3.03]}, "next_atom_beyond_those_A": 3.25, "Voronoi_volume_A3": 18.3, "Bader_charge_e": 0.83}, "top_over_its_two_ends_eV": {"r²SCAN": [0.59, 1.27]}, "top_over_the_lowest_form_eV": {"r²SCAN": 1.87}}, {"hop": 3, "between_forms": ["one that isn't listed", "one that isn't listed"], "atoms_that_move_A": [["Ru", 2.09]], "Ru_at_the_top": {"height_A": 0.66, "neighbours_A": {"Ru": [2.55, 2.56, 2.68, 2.78, 2.87, 2.93], "W": [2.59]}, "next_atom_beyond_those_A": 3.2, "Voronoi_volume_A3": 17.9, "Bader_charge_e": -0.06, "moment_muB": 0.51}, "top_over_the_lowest_form_eV": {"r²SCAN": 1.93}}, {"hop": 4, "between_forms": ["F", "E"], "atoms_that_move_A": [["Ru", 2.53]], "Ru_at_the_top": {"height_A": 1.03, "neighbours_A": {"W": [2.44], "Ru": [2.52, 2.53, 2.66, 2.67, 2.73]}, "next_atom_beyond_those_A": 3.03, "Voronoi_volume_A3": 17.6, "Bader_charge_e": -0.08}, "top_over_its_two_ends_eV": {"r²SCAN": [0.87, 1.31]}, "top_over_the_lowest_form_eV": {"r²SCAN": 1.93}}], "lowest_route_along_[-12-1-3]": {"hops_in_a_repeat": 44, "repeat_A": {"[-12-1-3]": 6.47, "normal to [-12-1-3]": 6.17}, "highest_hop": 4, "migration_barrier_eV": {"r²SCAN": 1.93, "PBEsol": 2.11, "RPBE": 1.82}}, "lowest_route_along_the_normal_to_[-12-1-3]": {"hops_in_a_repeat": 44, "repeat_A": {"[-12-1-3]": 6.47, "normal to [-12-1-3]": 6.17}, "highest_hop": 4, "migration_barrier_eV": {"r²SCAN": 1.93, "PBEsol": 2.11, "RPBE": 1.82}}}, {"defect": "W as an interstitial, or on a site beside an interstitial Ru atom", "searched": {"PET-MAD": {"starts": 255, "forms": 107, "paths": 1269}, "r²SCAN": {"forms": 29, "paths": 19, "further_tops_looked_at": 14}}, "forms": [{"form": "A", "W": {"height_A": 0.58, "neighbours_A": {"Ru": [2.51, 2.55, 2.64, 2.67, 2.69, 2.73, 2.85, 2.86, 2.86, 3.07]}, "next_atom_beyond_those_A": 3.27, "Voronoi_volume_A3": 16.0, "from_the_nearest_Ru_site_A": 0.07, "Bader_charge_e": 0.92}, "Ru_atom_farthest_off_a_site": {"height_A": 0.46, "neighbours_A": {"Ru": [2.3, 2.36, 2.37, 2.46, 2.48, 2.5, 2.66, 2.8, 2.82]}, "next_atom_beyond_those_A": 3.25, "Voronoi_volume_A3": 12.8, "from_the_nearest_Ru_site_A": 1.95}, "W_to_that_A": 5.16, "host_atoms_well_off_their_sites": 1, "over_the_lowest_form_eV": {"r²SCAN": 0.0}}, {"form": "B", "W": {"height_A": 0.22, "neighbours_A": {"Ru": [2.57, 2.57, 2.6, 2.76, 2.77, 2.81, 2.83, 2.83, 2.86, 2.91, 2.93, 2.94]}, "next_atom_beyond_those_A": 3.7, "Voronoi_volume_A3": 15.2, "from_the_nearest_Ru_site_A": 0.05, "Bader_charge_e": 0.85}, "Ru_atom_farthest_off_a_site": {"height_A": 0.47, "neighbours_A": {"Ru": [2.3, 2.36, 2.37, 2.46, 2.48, 2.51, 2.65, 2.81, 2.84]}, "next_atom_beyond_those_A": 3.23, "Voronoi_volume_A3": 12.9, "from_the_nearest_Ru_site_A": 1.94}, "W_to_that_A": 3.78, "host_atoms_well_off_their_sites": 1, "over_the_lowest_form_eV": {"r²SCAN": 0.04}}, {"form": "C", "W": {"height_A": 1.51, "neighbours_A": {"Ru": [2.7, 2.7, 2.71, 2.72, 2.73, 2.76, 2.83, 2.84, 2.86, 2.87, 2.89, 2.96]}, "next_atom_beyond_those_A": 3.61, "Voronoi_volume_A3": 15.9, "from_the_nearest_Ru_site_A": 0.11, "Bader_charge_e": 0.84}, "Ru_atom_farthest_off_a_site": {"height_A": 0.45, "neighbours_A": {"Ru": [2.3, 2.35, 2.38, 2.46, 2.47, 2.51, 2.67, 2.8], "W": [2.86]}, "next_atom_beyond_those_A": 3.22, "Voronoi_volume_A3": 12.9, "from_the_nearest_Ru_site_A": 1.96}, "W_to_that_A": 2.86, "host_atoms_well_off_their_sites": 1, "over_the_lowest_form_eV": {"r²SCAN": 0.11}}, {"form": "D", "W": {"height_A": 0.97, "neighbours_A": {"Ru": [2.41, 2.51, 2.51, 2.59, 2.66, 2.67, 2.68, 2.78, 2.78, 2.88]}, "next_atom_beyond_those_A": 3.2, "Voronoi_volume_A3": 14.3, "from_the_nearest_Ru_site_A": 0.24, "Bader_charge_e": 0.89}, "Ru_atom_farthest_off_a_site": {"height_A": 0.46, "neighbours_A": {"Ru": [2.3, 2.34, 2.4, 2.48, 2.49, 2.54, 2.65, 2.81, 2.87]}, "next_atom_beyond_those_A": 3.17, "Voronoi_volume_A3": 13.0, "from_the_nearest_Ru_site_A": 1.91}, "W_to_that_A": 4.44, "host_atoms_well_off_their_sites": 1, "over_the_lowest_form_eV": {"r²SCAN": 0.19}}, {"form": "E", "W": {"height_A": 0.95, "neighbours_A": {"Ru": [2.38, 2.4, 2.46, 2.54, 2.62, 2.78, 2.88, 2.88]}, "next_atom_beyond_those_A": 3.0, "Voronoi_volume_A3": 14.6, "from_the_nearest_Ru_site_A": 0.63, "Bader_charge_e": 0.91}, "Ru_atom_farthest_off_a_site": {"height_A": 0.18, "neighbours_A": {"Ru": [2.33, 2.44, 2.47, 2.49, 2.5, 2.58, 2.6, 2.73, 2.82]}, "next_atom_beyond_those_A": 3.36, "Voronoi_volume_A3": 13.6, "from_the_nearest_Ru_site_A": 1.62}, "W_to_that_A": 4.87, "host_atoms_well_off_their_sites": 2, "over_the_lowest_form_eV": {"r²SCAN": 0.25}}, {"form": "F", "W": {"height_A": 0.45, "neighbours_A": {"Ru": [2.32, 2.35, 2.4, 2.5, 2.53, 2.56, 2.7, 2.82, 2.87]}, "next_atom_beyond_those_A": 3.17, "Voronoi_volume_A3": 13.2, "from_the_nearest_Ru_site_A": 1.92, "Bader_charge_e": 0.89}, "over_the_lowest_form_eV": {"r²SCAN": 0.31}}, {"form": "G", "W": {"height_A": 0.93, "neighbours_A": {"Ru": [2.42, 2.64, 2.64, 2.65, 2.67, 2.68, 2.69, 2.77, 2.84, 2.92, 2.96, 2.98]}, "next_atom_beyond_those_A": 3.68, "Voronoi_volume_A3": 14.5, "from_the_nearest_Ru_site_A": 0.18, "Bader_charge_e": 0.91}, "Ru_atom_farthest_off_a_site": {"height_A": 0.11, "neighbours_A": {"Ru": [2.35, 2.36, 2.39, 2.64, 2.69, 2.75, 2.76, 2.81, 2.82], "W": [2.96]}, "next_atom_beyond_those_A": 3.36, "Voronoi_volume_A3": 14.2, "from_the_nearest_Ru_site_A": 1.35}, "W_to_that_A": 2.96, "host_atoms_well_off_their_sites": 2, "over_the_lowest_form_eV": {"r²SCAN": 0.72}}], "lowest_form_over_the_lowest_state_of_W_here_eV": {"r²SCAN": 1.71, "PBEsol": 1.7, "RPBE": 1.55}, "main_hops": [{"hop": 1, "between_forms": ["F", "E"], "atoms_that_move_A": [["Ru", 1.74], ["W", 1.72], ["Ru", 1.51]], "W_at_the_top": {"height_A": 0.48, "neighbours_A": {"Ru": [2.34, 2.34, 2.51, 2.55, 2.55, 2.57, 2.79, 2.82, 2.85]}, "next_atom_beyond_those_A": 3.15, "Voronoi_volume_A3": 13.7, "Bader_charge_e": 0.85}, "top": "A saddle that converged only to 0.18 eV/Å.", "top_over_its_two_ends_eV": {"r²SCAN": [0.54, 0.6]}, "top_over_the_lowest_form_eV": {"r²SCAN": 0.85}}, {"hop": 2, "between_forms": ["C", "F"], "atoms_that_move_A": [["Ru", 2.95], ["W", 2.66]], "W_at_the_top": {"height_A": 0.74, "neighbours_A": {"Ru": [2.31, 2.41, 2.42, 2.43, 2.54, 2.7, 2.72, 2.75, 2.77]}, "next_atom_beyond_those_A": 3.11, "Voronoi_volume_A3": 13.4, "Bader_charge_e": 0.88}, "top_over_its_two_ends_eV": {"r²SCAN": [1.31, 1.11]}, "top_over_the_lowest_form_eV": {"r²SCAN": 1.43}}, {"hop": 3, "between_forms": ["G", "D"], "atoms_that_move_A": [["Ru", 2.47], ["Ru", 1.64], ["Ru", 1.38]], "Ru_at_the_top": {"height_A": 0.41, "neighbours_A": {"Ru": [2.21, 2.37, 2.38, 2.41, 2.52, 2.63, 2.84, 2.86]}, "next_atom_beyond_those_A": 3.06, "Voronoi_volume_A3": 13.6, "Bader_charge_e": -0.02}, "top_over_its_two_ends_eV": {"r²SCAN": [0.79, 1.32]}, "top_over_the_lowest_form_eV": {"r²SCAN": 1.52}}], "lowest_route_along_[-12-1-3]": {"hops_in_a_repeat": 8, "repeat_A": {"[-12-1-3]": 5.05, "normal to [-12-1-3]": 0.0}, "highest_hop": 2, "migration_barrier_eV": {"r²SCAN": 1.43, "PBEsol": 1.55, "RPBE": 1.33}}, "lowest_route_along_the_normal_to_[-12-1-3]": {"hops_in_a_repeat": 13, "repeat_A": {"[-12-1-3]": 1.43, "normal to [-12-1-3]": 6.17}, "highest_hop": 3, "migration_barrier_eV": {"r²SCAN": 1.52, "PBEsol": 1.67, "RPBE": 1.44}}}], "result": {"in the perfect crystal": {"carried_in_r²SCAN_by": "W in place of Ru, with one Ru vacancy", "activation_energy_eV": {"r²SCAN": 5.27, "PBEsol": 5.56, "RPBE": 4.9}}, "along [-12-1-3]": {"carried_in_r²SCAN_by": "W as an interstitial, or on a site beside an interstitial Ru atom", "activation_energy_eV": {"r²SCAN": 3.14, "PBEsol": 3.25, "RPBE": 2.88}}, "along the normal to [-12-1-3]": {"carried_in_r²SCAN_by": "W as an interstitial, or on a site beside an interstitial Ru atom", "activation_energy_eV": {"r²SCAN": 3.23, "PBEsol": 3.37, "RPBE": 2.99}}, "segregation_energy_eV_negative_if_bound": {"r²SCAN": -0.24, "PBEsol": -0.27, "RPBE": -0.2}, "easiest_top_over_the_lowest_state_in_the_perfect_crystal_eV": {"r²SCAN": 2.9, "PBEsol": 2.98, "RPBE": 2.67}, "easiest_direction_less_the_perfect_crystal_eV": {"r²SCAN": -2.13, "PBEsol": -2.31, "RPBE": -2.02}, "agreement": "The methods agree on the sign. In r²SCAN, PBEsol and RPBE the activation energy is lower along the boundary. They span 0.29 eV, or 13% of the largest.", "with_the_segregation_energy_counted": {"about": "That difference plus the segregation energy is the change in the activation energy of the flux of W, while it's dilute and in equilibrium with the perfect crystal. A strongly bound one soon fills its sites, and then gains less.", "easiest_direction_less_the_perfect_crystal_eV": {"r²SCAN": -2.37, "PBEsol": -2.58, "RPBE": -2.23}, "agreement": "The methods agree on the sign. In r²SCAN, PBEsol and RPBE that flux has a lower activation energy along the boundary. They span 0.35 eV, or 14% of the largest."}, "log10_rates": {"about": "The common logarithm of (kT/h) exp(−E/kT), per second, with that activation energy as E. The prefactor is assumed, and entropies and correlation are left out, so it may be off by a few powers of ten.", "at_100_C": {"easiest direction": {"r²SCAN": -29.5, "PBEsol": -31.0, "RPBE": -26.0, "spread": 5.0}, "perfect crystal": {"r²SCAN": -58.3, "PBEsol": -62.2, "RPBE": -53.3, "spread": 8.9}}, "at_400_C": {"easiest direction": {"r²SCAN": -10.4, "PBEsol": -11.2, "RPBE": -8.4, "spread": 2.8}, "perfect crystal": {"r²SCAN": -26.3, "PBEsol": -28.5, "RPBE": -23.5, "spread": 5.0}}}}, "structures": {"of": "W as an interstitial, or on a site beside an interstitial Ru atom, at the boundary, relaxed in r²SCAN", "cell_A": [[8.6692, 6.1701, 0.0], [-6.474, 6.1701, 0.0], [0.0, 0.0, 24.8674]], "boundary_at_z_A": 12.43, "symbols": "Ru Ru Ru Ru Ru Ru Ru Ru Ru Ru Ru Ru Ru Ru Ru Ru Ru Ru Ru Ru Ru Ru Ru Ru Ru Ru Ru Ru Ru Ru Ru Ru Ru Ru Ru Ru Ru Ru Ru Ru Ru Ru Ru Ru Ru Ru Ru Ru Ru Ru Ru Ru Ru Ru Ru Ru Ru Ru Ru Ru Ru Ru Ru Ru Ru Ru Ru Ru Ru Ru Ru Ru Ru Ru Ru Ru Ru Ru Ru Ru Ru Ru Ru Ru Ru Ru Ru Ru Ru Ru Ru Ru Ru Ru Ru Ru Ru Ru Ru Ru Ru Ru Ru Ru Ru Ru Ru Ru Ru Ru Ru Ru Ru Ru Ru Ru Ru Ru Ru Ru Ru Ru Ru Ru Ru Ru Ru Ru Ru Ru Ru Ru Ru Ru Ru Ru Ru Ru Ru Ru Ru Ru Ru Ru Ru Ru Ru Ru Ru Ru Ru Ru Ru Ru Ru Ru Ru Ru Ru Ru Ru Ru Ru Ru Ru Ru Ru Ru W", "lowest_form_A": [[4.06, 0.1, 0.57], [3.13, 2.56, 0.91], [-0.53, 4.72, 1.59], [0.55, 2.3, 1.69], [1.62, 5.29, 23.46], [2.69, 2.96, 23.52], [0.23, 3.25, 24.3], [1.37, 0.72, 24.65], [2.63, 6.27, 0.57], [1.7, 8.73, 0.91], [-1.96, 10.88, 1.59], [-0.88, 8.47, 1.69], [0.19, 11.46, 23.46], [1.26, 9.12, 23.52], [-1.19, 9.42, 24.3], [-0.06, 6.89, 24.65], [7.68, 6.27, 0.57], [6.75, 8.73, 0.91], [3.09, 10.88, 1.59], [4.17, 8.47, 1.69], [5.24, 11.46, 23.46], [6.31, 9.12, 23.52], [3.86, 9.42, 24.3], [4.99, 6.89, 24.65], [2.03, 4.41, 2.39], [2.36, 0.62, 2.5], [4.89, 0.36, 3.24], [3.81, 2.75, 3.46], [1.29, 2.45, 4.14], [0.2, 4.86, 4.24], [2.72, 4.57, 4.97], [3.08, 0.79, 5.12], [0.56, 0.5, 5.83], [-0.51, 2.92, 5.99], [2.02, 2.61, 6.7], [0.94, 5.03, 6.85], [3.46, 4.74, 7.58], [3.83, 0.97, 7.72], [1.31, 0.67, 8.43], [0.23, 3.09, 8.56], [2.78, 2.79, 9.24], [1.65, 5.17, 9.47], [-0.9, 4.92, 10.19], [4.54, 1.11, 10.33], [2.03, 0.9, 11.0], [1.0, 3.23, 11.04], [3.44, 2.92, 11.85], [2.14, 5.37, 12.16], [-1.51, 2.96, 11.77], [0.47, 3.61, 13.35], [4.12, 1.45, 14.08], [3.04, 3.86, 14.12], [1.56, 1.78, 14.88], [1.25, 5.54, 14.98], [-1.3, 5.81, 15.74], [-0.21, 3.42, 15.92], [2.32, 3.71, 16.62], [3.41, 1.32, 16.73], [0.89, 1.62, 17.46], [0.53, 5.38, 17.6], [3.05, 5.66, 18.32], [4.14, 3.25, 18.48], [1.6, 3.56, 19.19], [2.69, 1.15, 19.35], [0.17, 1.43, 20.1], [-0.2, 5.21, 20.22], [2.33, 5.5, 20.94], [3.42, 3.08, 21.05], [0.87, 3.38, 21.73], [2.01, 1.0, 21.99], [4.54, 1.28, 22.71], [-0.89, 5.06, 22.81], [0.61, 10.58, 2.39], [0.93, 6.79, 2.5], [3.47, 6.52, 3.24], [2.39, 8.92, 3.46], [-0.14, 8.62, 4.14], [-1.23, 11.03, 4.23], [1.3, 10.74, 4.97], [1.66, 6.96, 5.11], [-0.86, 6.67, 5.83], [-1.94, 9.09, 6.0], [0.6, 8.78, 6.71], [-0.49, 11.19, 6.84], [2.05, 10.9, 7.59], [2.4, 7.14, 7.72], [-0.12, 6.84, 8.44], [-1.2, 9.25, 8.57], [1.35, 8.95, 9.26], [0.25, 11.29, 9.44], [-2.32, 11.05, 10.21], [3.12, 7.27, 10.33], [0.6, 7.04, 10.98], [-0.46, 9.39, 11.06], [2.01, 9.1, 11.86], [0.82, 11.61, 12.16], [-1.98, 11.87, 12.81], [-0.87, 9.67, 13.36], [2.75, 7.64, 14.02], [1.59, 10.04, 14.15], [0.17, 7.92, 14.9], [-0.2, 11.7, 14.97], [-2.72, 11.98, 15.72], [-1.64, 9.58, 15.93], [0.87, 9.9, 16.64], [2.0, 7.49, 16.73], [-0.53, 7.77, 17.46], [-0.9, 11.55, 17.61], [1.63, 11.84, 18.33], [2.7, 9.43, 18.51], [0.18, 9.73, 19.2], [1.26, 7.31, 19.34], [-1.26, 7.6, 20.09], [-1.63, 11.37, 20.22], [0.9, 11.66, 20.94], [1.99, 9.25, 21.06], [-0.56, 9.54, 21.74], [0.58, 7.16, 21.99], [3.11, 7.45, 22.72], [-2.32, 11.23, 22.82], [5.66, 10.58, 2.39], [5.98, 6.79, 2.5], [8.52, 6.52, 3.24], [7.43, 8.92, 3.46], [4.91, 8.62, 4.14], [3.82, 11.03, 4.24], [6.35, 10.74, 4.97], [6.7, 6.96, 5.11], [4.18, 6.67, 5.82], [3.11, 9.09, 5.99], [5.64, 8.78, 6.7], [4.56, 11.2, 6.85], [7.09, 10.92, 7.58], [7.46, 7.13, 7.71], [4.9, 6.83, 8.38], [3.84, 9.25, 8.57], [6.4, 8.97, 9.23], [5.26, 11.36, 9.48], [2.74, 11.06, 10.24], [8.2, 7.26, 10.28], [5.72, 6.97, 10.77], [4.58, 9.4, 11.02], [5.33, 7.92, 12.9], [5.84, 11.59, 12.17], [3.15, 12.34, 12.98], [4.0, 9.94, 13.44], [7.68, 7.63, 14.09], [6.66, 10.06, 14.12], [5.19, 7.98, 15.19], [4.84, 11.76, 14.98], [2.3, 12.01, 15.73], [3.39, 9.61, 15.98], [5.94, 9.9, 16.65], [7.04, 7.48, 16.8], [4.48, 7.78, 17.58], [4.15, 11.56, 17.61], [6.68, 11.85, 18.34], [7.76, 9.43, 18.49], [5.22, 9.74, 19.21], [6.32, 7.31, 19.37], [3.78, 7.59, 20.12], [3.42, 11.38, 20.22], [5.96, 11.67, 20.94], [7.04, 9.25, 21.05], [4.49, 9.54, 21.74], [5.63, 7.16, 22.0], [8.16, 7.45, 22.72], [2.73, 11.24, 22.81], [-0.51, 6.06, 13.02]], "top_of_the_easiest_route_A": [[4.06, 0.1, 0.57], [3.13, 2.56, 0.91], [-0.53, 4.72, 1.59], [0.55, 2.3, 1.69], [1.62, 5.29, 23.46], [2.69, 2.96, 23.52], [0.23, 3.25, 24.3], [1.37, 0.72, 24.65], [2.63, 6.27, 0.57], [1.7, 8.73, 0.91], [-1.96, 10.88, 1.59], [-0.88, 8.47, 1.69], [0.19, 11.46, 23.46], [1.26, 9.12, 23.52], [-1.19, 9.42, 24.3], [-0.06, 6.89, 24.65], [7.68, 6.27, 0.57], [6.75, 8.73, 0.91], [3.09, 10.88, 1.59], [4.17, 8.47, 1.69], [5.24, 11.46, 23.46], [6.31, 9.12, 23.52], [3.86, 9.42, 24.3], [4.99, 6.89, 24.65], [2.03, 4.41, 2.39], [2.36, 0.62, 2.5], [4.89, 0.36, 3.24], [3.81, 2.76, 3.46], [1.28, 2.46, 4.14], [0.19, 4.87, 4.24], [2.72, 4.57, 4.97], [3.08, 0.8, 5.12], [0.56, 0.51, 5.84], [-0.52, 2.93, 5.99], [2.0, 2.62, 6.71], [0.93, 5.04, 6.85], [3.45, 4.75, 7.57], [3.82, 0.98, 7.73], [1.29, 0.68, 8.46], [0.22, 3.1, 8.57], [2.77, 2.81, 9.24], [1.64, 5.19, 9.48], [-0.87, 4.96, 10.16], [4.52, 1.13, 10.31], [2.03, 0.89, 11.03], [1.0, 3.22, 11.07], [3.46, 2.93, 11.84], [2.15, 5.41, 12.15], [-0.42, 6.14, 13.01], [0.48, 3.78, 13.37], [4.15, 1.43, 14.09], [3.06, 3.84, 14.13], [1.64, 1.74, 14.88], [1.26, 5.53, 15.02], [-1.28, 5.78, 15.74], [-0.19, 3.39, 15.92], [2.33, 3.67, 16.62], [3.44, 1.28, 16.73], [0.9, 1.6, 17.45], [0.54, 5.34, 17.59], [3.06, 5.64, 18.32], [4.14, 3.23, 18.48], [1.62, 3.54, 19.19], [2.7, 1.14, 19.34], [0.18, 1.42, 20.09], [-0.2, 5.2, 20.22], [2.33, 5.49, 20.94], [3.42, 3.07, 21.05], [0.88, 3.37, 21.73], [2.01, 0.99, 21.99], [4.54, 1.27, 22.72], [-0.89, 5.06, 22.81], [0.61, 10.58, 2.39], [0.93, 6.79, 2.5], [3.46, 6.53, 3.24], [2.38, 8.93, 3.46], [-0.14, 8.63, 4.14], [-1.23, 11.03, 4.23], [1.29, 10.75, 4.97], [1.65, 6.97, 5.11], [-0.87, 6.68, 5.83], [-1.95, 9.1, 5.99], [0.59, 8.79, 6.7], [-0.5, 11.2, 6.83], [2.04, 10.92, 7.59], [2.39, 7.15, 7.72], [-0.13, 6.86, 8.43], [-1.22, 9.27, 8.56], [1.33, 8.97, 9.25], [0.24, 11.33, 9.45], [-2.33, 11.08, 10.19], [3.09, 7.29, 10.29], [0.58, 7.08, 10.98], [-0.47, 9.42, 11.04], [2.01, 9.09, 11.85], [0.82, 11.54, 12.09], [-1.96, 11.79, 12.79], [-0.85, 9.6, 13.37], [2.68, 7.54, 14.0], [1.65, 10.01, 14.12], [0.19, 7.88, 14.92], [-0.18, 11.7, 14.93], [-2.72, 11.94, 15.73], [-1.61, 9.59, 15.94], [0.89, 9.87, 16.63], [2.0, 7.48, 16.76], [-0.53, 7.75, 17.46], [-0.89, 11.54, 17.6], [1.64, 11.82, 18.32], [2.69, 9.43, 18.52], [0.18, 9.72, 19.19], [1.27, 7.3, 19.34], [-1.25, 7.58, 20.09], [-1.63, 11.36, 20.22], [0.91, 11.66, 20.93], [1.99, 9.24, 21.06], [-0.56, 9.54, 21.74], [0.58, 7.16, 21.99], [3.11, 7.44, 22.73], [-2.32, 11.23, 22.81], [5.65, 10.58, 2.39], [5.98, 6.79, 2.5], [8.51, 6.53, 3.25], [7.43, 8.93, 3.46], [4.91, 8.63, 4.14], [3.82, 11.04, 4.24], [6.34, 10.75, 4.96], [6.7, 6.97, 5.11], [4.18, 6.68, 5.82], [3.1, 9.1, 5.99], [5.63, 8.8, 6.7], [4.56, 11.21, 6.86], [7.08, 10.93, 7.59], [7.45, 7.15, 7.71], [4.9, 6.85, 8.37], [3.83, 9.27, 8.57], [6.38, 8.98, 9.22], [5.25, 11.36, 9.51], [2.75, 11.06, 10.22], [8.17, 7.29, 10.33], [5.64, 7.03, 10.83], [4.59, 9.4, 11.08], [7.13, 9.27, 11.72], [5.92, 11.64, 12.2], [1.89, 13.79, 13.27], [3.37, 11.93, 12.98], [4.99, 7.98, 15.22], [6.67, 9.97, 14.14], [4.15, 9.59, 13.44], [4.91, 11.66, 15.0], [2.34, 12.04, 15.62], [3.35, 9.68, 16.02], [5.96, 9.86, 16.66], [7.03, 7.47, 16.78], [4.48, 7.76, 17.63], [4.15, 11.55, 17.59], [6.68, 11.83, 18.34], [7.77, 9.41, 18.49], [5.23, 9.73, 19.21], [6.34, 7.3, 19.35], [3.79, 7.58, 20.12], [3.42, 11.37, 20.22], [5.96, 11.66, 20.94], [7.05, 9.24, 21.05], [4.49, 9.54, 21.74], [5.63, 7.16, 22.0], [8.16, 7.44, 22.72], [2.73, 11.23, 22.81], [5.96, 7.54, 13.17]]}, "run_times": ["search for forms and paths on the learned potential PET-MAD, 24 runs (95 to 169 atoms): 1 to 2,807 s each on 8 vCPUs (AMD EPYC, AMD EPYC 9755, Intel Xeon).", "search for forms and paths on the learned potential PET-MAD, 3 runs (167 to 169 atoms): 36 to 9,546 s each on 16 vCPUs (AMD EPYC, Intel Xeon 6975P-C).", "force constants on the learned potential PET-MAD, from which DFT's optimiser starts, 32 runs (167 to 169 atoms): 43 to 444 s each on 8 vCPUs (AMD EPYC, AMD EPYC 9755, Intel Xeon).", "r²SCAN relaxations of forms, paths and saddles in the DFT code, 35 runs (167 to 169 atoms): 15 to 211 s each on one H100.", "r²SCAN single point, with a search for lower electronic states, in the DFT code, 22 runs (167 to 169 atoms): 59 to 92 s each on one H100.", "PBEsol stresses of the perfect crystal, for its lattice, in the DFT code (2 atoms): 13 s on 16 vCPUs (AMD EPYC).", "PBEsol single point, with a search for lower electronic states, in the DFT code, 9 runs (167 to 169 atoms): 27 to 41 s each on one H100.", "RPBE stresses of the perfect crystal, for its lattice, in the DFT code (2 atoms): 13 s on 16 vCPUs (AMD EPYC).", "RPBE single point, with a search for lower electronic states, in the DFT code, 9 runs (167 to 169 atoms): 27 to 42 s each on one H100.", "r²SCAN single point, with a search for lower electronic states, in the DFT code (168 atoms): 60 s on one H200.", "PBEsol single point, with a search for lower electronic states, in the DFT code (168 atoms): 29 s on one H200.", "RPBE single point, with a search for lower electronic states, in the DFT code (168 atoms): 27 s on one H200.", "r²SCAN relaxations of forms, paths and saddles in the DFT code, 18 runs (95 to 96 atoms): 200 to 1,096 s each on 8 vCPUs (AMD EPYC, Intel Xeon).", "r²SCAN single point, with a search for lower electronic states, in the DFT code, 10 runs (95 to 96 atoms): 676 to 2,113 s each on 8 vCPUs (AMD EPYC, AMD EPYC 9755, Intel Xeon).", "PBEsol single point, with a search for lower electronic states, in the DFT code, 5 runs (95 to 96 atoms): 238 to 906 s each on 8 vCPUs (AMD EPYC, Intel Xeon).", "RPBE single point, with a search for lower electronic states, in the DFT code, 5 runs (95 to 96 atoms): 251 to 493 s each on 8 vCPUs (AMD EPYC)."]}